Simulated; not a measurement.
{"material": "Fm-3m CeO₂(111) on P-3m1 TiS₂(0001)", "family": "junctions of semiconductors and insulators", "design": {"substrate": "TiS2", "film": "CeO2", "fit": 1}, "method": "One abrupt interface between two stoichiometric slabs in vacuum, at 0 K, with the film strained to the substrate. Indices are on the axes of each space group's standard setting. Each crystal was relaxed beforehand in r²SCAN+rVV10 in VASP. The learned potential PET-MAD ranked its faces and endings, and with D3 chose the arrangement, and but for magnetic metals and some other magnets set the film's thinning and inner displacements and each slab's far face, which DFT holds as they are. r²SCAN+rVV10 in our DFT code (PAW, 480 eV, dipole correction) relaxed up to 6 Å on each side of the interface, and the same atoms of each slab alone, for up to three pairs of endings. The values are those of the pair with the highest work of separation less the cost of its two cuts, which is the potential's less what the bare slabs gain in DFT. Band edges are those of the unstrained bulk crystals in HSE06, plus any spin–orbit shift from r²SCAN in VASP, lined up by the atoms' potentials in each slab's middle, and followed to the interface along any field there.", "check_against_measurements": {"summary": "The valence offsets were compared with published measurements on 103 pairs, whatever face was measured, and the conduction offsets on 40, many of them derived from measured gaps. They were 0.91 and 0.93 eV off (root mean square). Half of the valence offsets were within 0.38 eV, but 19 missed by over 1 eV, and the worst by 3.9 eV. Sorted afterwards, those with a face that is said to be made neutral by a partly filled plane, or with a warning of a field, did no better than predicting no change, and those with a gap of over 6 eV were about 1.2 eV off. The work and the dipole are unchecked. About a fifth of the library was added after this comparison: most of its magnets, ordered alloys and semimetals, every crystal of over 24 atoms, and those with Pr, Nd or a noble gas.", "properties": {"valence offset": {"bar": "missed, with a mean error in a change of 0.92 eV, against a bar of 0.35 and 1.76 for predicting no change", "least_change_taken_as_resolved": "0.95 eV"}, "conduction offset": {"bar": "missed, with a mean error in a change of 0.70 eV, against a bar of 0.35 and 1.42 for predicting no change", "least_change_taken_as_resolved": "0.95 eV"}}}, "warnings": ["Nothing tests how far the two crystals would react in time, or whether this interface could be grown. Other faces, endings or oxygen contents can give very different values."], "caution": "Some of these results are doubtful; see the notes after them.", "substrate": {"formula": "TiS2", "space_group": "P-3m1", "lattice_lengths_A": [3.412, 3.412, 5.724], "face": "(0001)", "cells_in_the_ending": 1, "outer_planes_before_relaxing": "S, Ti at 1.4 Å, S at 2.8 Å", "on_the_relaxed_bare_face": "each element's outermost atom lies at a depth of 0.0 Å for S and 1.4 Å for Ti", "hse06_gap_eV": 0.61, "r2scan_rvv10_gap_without_spin_orbit_coupling_eV": 0.12, "spin_orbit_coupling_included": false, "bare_ionisation_energy_eV": 6.28, "bare_electron_affinity_eV": 5.66}, "film": {"formula": "CeO2", "space_group": "Fm-3m", "lattice_lengths_A": [5.422, 5.422, 5.422], "face": "(111)", "cells_in_the_ending": 1, "outer_planes_before_relaxing": "O, Ce at 0.8 Å, O at 1.6 Å", "on_the_relaxed_bare_face": "each element's outermost atom lies at a depth of 0.0 Å for O and 0.7 Å for Ce", "note": "The lattice lengths are the unstrained crystal's, and the bare levels the strained film's.", "hse06_gap_eV": 3.48, "r2scan_rvv10_gap_without_spin_orbit_coupling_eV": 2.23, "spin_orbit_coupling_included": true, "bare_ionisation_energy_eV": 7.02, "bare_electron_affinity_eV": 3.54}, "fit": "3 cells of CeO₂(111) on 4 of TiS₂(0001), with [11-2] along [11-20], in 40.3 Å² and 102 atoms; the film is strained by +2.8% and +2.8% in the plane and −2.7% along its normal", "values": {"valence_offset_eV": -2.4, "conduction_offset_eV": 0.46, "work_of_separation_J_per_m2": 0.49, "shortest_distance_across_A": 1.61, "interface_dipole_eV": -1.66, "alignment": "straddling (type I), with the lower conduction edge in TiS₂ and the higher valence edge in TiS₂"}, "standard_errors": {}, "definitions": {"valence_offset_eV": "The film's valence edge less the substrate's.", "conduction_offset_eV": "The film's conduction edge less the substrate's.", "work_of_separation_J_per_m2": "The energy to part the interface into two relaxed slabs, with the film still strained.", "shortest_distance_across_A": "The shortest distance between an atom of the substrate and one of the film.", "interface_dipole_eV": "How far joining raises the film's levels against the substrate's, from where a common vacuum level puts them."}, "search": ["the learned potential PET-MAD, with D3's dispersion, relaxed 32 placings, and has a work of separation of 0.82 J/m² for this one", "TiS₂ ends, before relaxing and in one cell of its face, in S, Ti at 1.4 Å, S at 2.8 Å", "CeO₂ ends, before relaxing and in one cell of its face, in O, Ce at 0.8 Å, O at 1.6 Å"], "other_endings": [], "bonding": "shortest distance across 1.61 Å (O–S, the film's atom first); contacts within 1.17 times their covalent radii and 0.7 Å of both atoms' shortest: O–S 2.5 per nm² at 1.61 Å, Ce–S 7.4 per nm² at 3.10 Å", "structure": {"cell_A": [[6.824, 0.0, 0.0], [-3.412, 5.91, 0.0], [0.0, 0.0, 51.84]], "symbols": "S Ti S S Ti S S Ti S S Ti S S Ti S S Ti S S Ti S S Ti S S Ti S S Ti S S Ti S S Ti S S Ti S S Ti S S Ti S S Ti S O Ce O O Ce O O Ce O O Ce O O Ce O O Ce O O Ce O O Ce O O Ce O O Ce O O Ce O O Ce O O Ce O O Ce O O Ce O O Ce O O Ce O O Ce O", "substrate_atoms": 48, "positions_from_the_learned_potential_A": [[1.7, 0.98, 6.54], [3.41, 5.9, 7.95], [-0.0, 1.97, 9.35], [1.71, 0.98, 12.26], [0.0, 0.0, 13.67], [-0.0, 1.97, 15.07], [1.71, 0.98, 17.98], [0.0, 0.0, 19.39], [-0.0, 1.97, 20.8], [1.7, 1.0, 23.7], [3.42, 5.87, 25.06], [0.0, 1.98, 26.46], [-0.0, 3.93, 6.54], [5.11, 2.94, 7.95], [-1.71, 4.92, 9.35], [-0.0, 3.94, 12.26], [-1.71, 2.96, 13.67], [-1.71, 4.93, 15.07], [-0.0, 3.94, 17.98], [-1.71, 2.96, 19.39], [-1.71, 4.93, 20.8], [0.0, 3.94, 23.7], [5.08, 3.0, 25.06], [-1.69, 4.94, 26.51], [5.12, 0.98, 6.54], [-0.0, 5.9, 7.95], [3.41, 1.97, 9.35], [5.12, 0.98, 12.26], [3.41, -0.0, 13.67], [3.41, 1.97, 15.07], [5.12, 0.98, 17.98], [3.41, -0.0, 19.39], [3.41, 1.97, 20.8], [5.13, 1.0, 23.7], [3.42, 0.01, 25.03], [3.42, 1.97, 26.51], [3.41, 3.93, 6.54], [1.7, 2.94, 7.95], [1.7, 4.92, 9.35], [3.41, 3.94, 12.26], [1.71, 2.96, 13.67], [1.71, 4.93, 15.07], [3.41, 3.94, 17.98], [1.71, 2.96, 19.39], [1.71, 4.93, 20.8], [3.41, 3.95, 23.64], [1.76, 2.99, 25.06], [1.7, 4.94, 26.51], [2.29, 2.0, 45.3], [0.01, 2.0, 44.63], [1.15, 0.03, 43.85], [0.01, 2.0, 42.38], [1.15, 0.03, 41.62], [2.29, 2.0, 40.87], [1.15, 0.03, 39.34], [2.29, 2.0, 38.58], [0.01, 2.0, 37.83], [2.29, 2.0, 36.29], [0.01, 2.0, 35.54], [1.15, 0.03, 34.78], [0.01, 2.0, 33.19], [1.14, 0.04, 32.52], [2.4, 2.0, 31.73], [1.05, 0.19, 30.2], [2.47, 2.0, 29.52], [-0.0, 1.97, 28.05], [-1.13, 3.97, 45.3], [3.42, 3.97, 44.63], [4.56, 2.0, 43.85], [3.42, 3.97, 42.38], [4.56, 2.0, 41.62], [-1.13, 3.97, 40.87], [4.56, 2.0, 39.34], [-1.13, 3.97, 38.58], [3.42, 3.97, 37.83], [-1.13, 3.97, 36.29], [3.42, 3.97, 35.54], [4.56, 2.0, 34.78], [3.42, 3.97, 33.26], [4.57, 2.0, 32.52], [-1.18, 4.07, 31.73], [4.75, 2.01, 30.2], [-1.21, 4.12, 29.52], [3.42, 3.97, 29.0], [5.7, 0.03, 45.3], [3.42, 0.03, 44.63], [1.15, 3.97, 43.85], [3.42, 0.03, 42.38], [1.15, 3.97, 41.62], [5.7, 0.03, 40.87], [1.15, 3.97, 39.34], [5.7, 0.03, 38.58], [3.42, 0.03, 37.83], [5.7, 0.03, 36.29], [3.42, 0.03, 35.54], [1.15, 3.97, 34.78], [3.43, 0.03, 33.26], [1.14, 3.96, 32.51], [2.23, 5.84, 31.72], [1.05, 3.79, 30.2], [2.21, 5.78, 29.51], [3.43, 0.02, 29.03]], "relaxed_positions_A": [[1.7, 0.98, 6.54], [3.41, 5.9, 7.95], [-0.0, 1.97, 9.35], [1.71, 0.98, 12.26], [0.0, 0.0, 13.67], [0.0, 1.97, 15.07], [1.71, 0.98, 17.98], [0.0, 0.0, 19.39], [0.0, 1.97, 20.8], [1.7, 1.0, 23.72], [3.42, 5.88, 25.1], [0.01, 1.98, 26.5], [-0.0, 3.93, 6.54], [5.11, 2.94, 7.95], [-1.71, 4.92, 9.35], [0.0, 3.94, 12.26], [-1.71, 2.96, 13.67], [-1.71, 4.93, 15.07], [0.0, 3.94, 17.98], [-1.71, 2.96, 19.39], [-1.71, 4.93, 20.8], [0.01, 3.94, 23.72], [5.09, 2.99, 25.09], [-1.69, 4.94, 26.54], [5.12, 0.98, 6.54], [-0.0, 5.9, 7.95], [3.41, 1.97, 9.35], [5.12, 0.98, 12.26], [3.41, 0.0, 13.67], [3.41, 1.97, 15.07], [5.12, 0.98, 17.98], [3.41, 0.0, 19.39], [3.41, 1.97, 20.8], [5.13, 1.0, 23.72], [3.42, 0.01, 25.05], [3.42, 1.97, 26.54], [3.41, 3.93, 6.54], [1.7, 2.94, 7.95], [1.7, 4.92, 9.35], [3.41, 3.94, 12.26], [1.71, 2.96, 13.67], [1.71, 4.93, 15.07], [3.41, 3.94, 17.98], [1.71, 2.96, 19.39], [1.71, 4.93, 20.8], [3.42, 3.95, 23.66], [1.76, 2.99, 25.1], [1.71, 4.94, 26.54], [2.28, 1.99, 45.28], [0.01, 1.99, 44.6], [1.15, 0.02, 43.83], [0.01, 1.99, 42.36], [1.14, 0.02, 41.59], [2.28, 1.99, 40.85], [1.15, 0.02, 39.32], [2.28, 1.99, 38.56], [0.01, 1.99, 37.81], [2.28, 1.99, 36.27], [0.01, 1.99, 35.52], [1.15, 0.02, 34.76], [0.01, 1.99, 33.18], [1.14, 0.03, 32.48], [2.39, 1.99, 31.7], [1.04, 0.21, 30.16], [2.42, 1.99, 29.48], [0.01, 1.99, 28.11], [-1.13, 3.96, 45.28], [3.42, 3.96, 44.6], [4.56, 1.99, 43.83], [3.42, 3.96, 42.36], [4.56, 1.99, 41.59], [-1.13, 3.96, 40.85], [4.56, 1.99, 39.32], [-1.13, 3.96, 38.56], [3.42, 3.96, 37.81], [-1.13, 3.96, 36.27], [3.42, 3.96, 35.52], [4.56, 1.99, 34.76], [3.42, 3.96, 33.24], [4.57, 1.99, 32.48], [-1.18, 4.05, 31.7], [4.78, 1.99, 30.16], [-1.2, 4.08, 29.48], [3.42, 3.96, 29.01], [5.7, 0.02, 45.28], [3.42, 0.02, 44.6], [1.15, 3.96, 43.83], [3.42, 0.02, 42.36], [1.14, 3.96, 41.59], [5.7, 0.02, 40.85], [1.15, 3.96, 39.32], [5.7, 0.02, 38.56], [3.42, 0.02, 37.81], [5.7, 0.02, 36.27], [3.42, 0.02, 35.52], [1.15, 3.96, 34.76], [3.42, 0.02, 33.24], [1.14, 3.95, 32.48], [2.23, 5.84, 31.7], [1.04, 3.77, 30.16], [2.22, 5.81, 29.48], [3.42, 0.02, 29.04]], "largest_force_eV_per_A": 0.016}, "notes_on_the_results": {"warnings": ["The joined cell has next to no gap in r²SCAN, so the offsets depend on how the states there are filled."]}, "run_times": ["structure search with the learned potential PET-MAD and D3 (102 atoms): 164 s on 16 vCPUs (AMD EPYC).", "r²SCAN+rVV10 potentials and edges of a bulk crystal in our DFT code (3 atoms): 9 s on 16 vCPUs (Intel Xeon).", "HSE06 band edges of a bulk crystal in our DFT code (3 atoms): 12 s on 16 vCPUs (Intel Xeon).", "r²SCAN+rVV10 potentials and edges of a bulk crystal in our DFT code (3 atoms): 14 s on 16 vCPUs (AMD EPYC).", "HSE06 band edges of a bulk crystal in our DFT code (3 atoms): 74 s on 16 vCPUs (AMD EPYC).", "r²SCAN+rVV10 relaxation of a slab in our DFT code, 2 runs (54 to 102 atoms): 1,392 to 3,386 s each on 16 vCPUs (AMD EPYC).", "r²SCAN+rVV10 single point of a slab in our DFT code, 2 runs (54 to 102 atoms): 287 to 1,653 s each on 16 vCPUs (AMD EPYC, Intel Xeon).", "r²SCAN+rVV10 relaxation of a slab in our DFT code (48 atoms): 34 s on 16 vCPUs (AMD EPYC).", "r²SCAN+rVV10 single point of a slab in our DFT code (48 atoms): 31 s on 16 vCPUs (AMD EPYC)."]}